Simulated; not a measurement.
{"material": "Pnma Mg₂SiO₄(101) on I-42m Cu₂CdGeSe₄(001)", "family": "junctions of semiconductors and insulators", "design": {"substrate": "Cu2CdGeSe4", "film": "Mg2SiO4", "fit": 1}, "method": "One abrupt interface between two stoichiometric slabs in vacuum, at 0 K, with the film strained to the substrate. Indices are on the axes of each space group's standard setting. Each crystal was relaxed beforehand in r²SCAN+rVV10 in VASP. The learned potential PET-MAD ranked its faces and endings, and with D3 chose the arrangement, and but for magnetic metals and some other magnets set the film's thinning and inner displacements and each slab's far face, which DFT holds as they are. r²SCAN+rVV10 in our DFT code (PAW, 480 eV, dipole correction) relaxed up to 6 Å on each side of the interface, and the same atoms of each slab alone, for up to three pairs of endings. The values are those of the pair with the highest work of separation less the cost of its two cuts, which is the potential's less what the bare slabs gain in DFT. Band edges are those of the unstrained bulk crystals in HSE06, plus any spin–orbit shift from r²SCAN in VASP, lined up by the atoms' potentials in each slab's middle, and followed to the interface along any field there.", "check_against_measurements": {"summary": "The valence offsets were compared with published measurements on 103 pairs, whatever face was measured, and the conduction offsets on 40, many of them derived from measured gaps. They were 0.91 and 0.93 eV off (root mean square). Half of the valence offsets were within 0.38 eV, but 19 missed by over 1 eV, and the worst by 3.9 eV. Sorted afterwards, those with a face that is said to be made neutral by a partly filled plane, or with a warning of a field, did no better than predicting no change, and those with a gap of over 6 eV were about 1.2 eV off. The work and the dipole are unchecked. About a fifth of the library was added after this comparison: most of its magnets, ordered alloys and semimetals, every crystal of over 24 atoms, and those with Pr, Nd or a noble gas.", "properties": {"valence offset": {"bar": "missed, with a mean error in a change of 0.92 eV, against a bar of 0.35 and 1.76 for predicting no change", "least_change_taken_as_resolved": "0.95 eV"}, "conduction offset": {"bar": "missed, with a mean error in a change of 0.70 eV, against a bar of 0.35 and 1.42 for predicting no change", "least_change_taken_as_resolved": "0.95 eV"}}}, "warnings": ["Only those faces of Mg₂SiO₄ that have small cells were tried, so it may have one of lower energy.", "Nothing tests how far the two crystals would react in time, or whether this interface could be grown. Other faces, endings or oxygen contents can give very different values."], "caution": "Some of these results are doubtful; see the notes after them.", "substrate": {"formula": "Cu2CdGeSe4", "space_group": "I-42m", "lattice_lengths_A": [5.754, 5.754, 11.037], "face": "(001)", "cells_in_the_ending": 1, "outer_planes_before_relaxing": "Cu, Se₂ at 1.3 Å, CdGe at 2.8 Å (the cut goes through a plane of Cu₂, and leaves it partly filled, with Cu)", "on_the_relaxed_bare_face": "each element's outermost atom lies at a depth of 0.0 Å for Cu, 0.1 Å for Se, 1.5 Å for Cd and 1.6 Å for Ge", "hse06_gap_eV": 0.83, "r2scan_rvv10_gap_without_spin_orbit_coupling_eV": 0.17, "spin_orbit_coupling_included": true, "bare_ionisation_energy_eV": 5.3, "bare_electron_affinity_eV": 4.47}, "film": {"formula": "Mg2SiO4", "space_group": "Pnma", "lattice_lengths_A": [10.116, 5.941, 4.739], "face": "(101)", "cells_in_the_ending": 1, "outer_planes_before_relaxing": "Mg₂, O₃ at 0.5 Å, Mg₂O at 1.1 Å, SiO₂ at 1.4 Å (the cut goes through a plane of Mg₄, and leaves it partly filled, with Mg₂)", "on_the_relaxed_bare_face": "each element's outermost atom lies at a depth of 0.0 Å for Mg, 0.0 Å for O and 0.8 Å for Si", "note": "The lattice lengths are the unstrained crystal's, and the bare levels the strained film's.", "hse06_gap_eV": 6.78, "r2scan_rvv10_gap_without_spin_orbit_coupling_eV": 5.67, "spin_orbit_coupling_included": false, "bare_ionisation_energy_eV": 6.5, "bare_electron_affinity_eV": -0.28}, "fit": "1 cell of Mg₂SiO₄(101) on 2 of Cu₂CdGeSe₄(001), with [010] along [100], in 66.2 Å² and 204 atoms; the film is strained by +3.0% and −3.1% in the plane and +0.1% along its normal", "values": {"valence_offset_eV": -1.97, "conduction_offset_eV": 3.98, "work_of_separation_J_per_m2": 0.86, "shortest_distance_across_A": 1.91, "interface_dipole_eV": -0.76, "alignment": "straddling (type I), with the lower conduction edge in Cu₂CdGeSe₄ and the higher valence edge in Cu₂CdGeSe₄"}, "standard_errors": {}, "definitions": {"valence_offset_eV": "The film's valence edge less the substrate's.", "conduction_offset_eV": "The film's conduction edge less the substrate's.", "work_of_separation_J_per_m2": "The energy to part the interface into two relaxed slabs, with the film still strained.", "shortest_distance_across_A": "The shortest distance between an atom of the substrate and one of the film.", "interface_dipole_eV": "How far joining raises the film's levels against the substrate's, from where a common vacuum level puts them."}, "search": ["the learned potential PET-MAD, with D3's dispersion, relaxed 32 placings, and has a work of separation of 0.92 J/m² for this one", "Cu₂CdGeSe₄ ends, before relaxing and in one cell of its face, in Cu, Se₂ at 1.3 Å, CdGe at 2.8 Å (the cut goes through a plane of Cu₂, and leaves it partly filled, with Cu)", "Mg₂SiO₄ ends, before relaxing and in one cell of its face, in Mg₂, O₃ at 0.5 Å, Mg₂O at 1.1 Å, SiO₂ at 1.4 Å (the cut goes through a plane of Mg₄, and leaves it partly filled, with Mg₂)"], "other_endings": [], "bonding": "shortest distance across 1.91 Å (O–Cu, the film's atom first); contacts within 1.17 times their covalent radii and 0.7 Å of both atoms' shortest: O–Cu 3.0 per nm² at 1.91–1.96 Å, Mg–Se 4.5 per nm² at 2.64–3.04 Å", "structure": {"cell_A": [[5.754, 0.0, 0.0], [0.0, 11.508, 0.0], [0.0, 0.0, 56.0]], "symbols": "Cu Se Se Cd Ge Se Se Cu Cu Se Se Cd Ge Se Se Cu Cu Se Se Cd Ge Se Se Cu Cu Se Se Cd Ge Se Se Cu Cu Se Se Cd Ge Se Se Cu Cu Se Se Cd Ge Se Se Cu Cu Se Se Cd Ge Se Se Cu Cu Se Se Cd Ge Se Se Cu Mg Mg O O O O Mg Mg O O Si O O Si Si O O Si O O Mg Mg O O O O Mg Mg Mg Mg O O O O Mg Mg O O Si O O Si Si O O Si O O Mg Mg O O O O Mg Mg Mg Mg O O O O Mg Mg O O Si O O Si Si O O Si O O Mg Mg O O O O Mg Mg Mg Mg O O O O Mg Mg O O Si O O Si Si O O Si O O Mg Mg O O O O Mg Mg Mg Mg O O O O Mg Mg O O Si O O Si Si O O Si O O Mg Mg O O O O Mg Mg", "substrate_atoms": 64, "positions_from_the_learned_potential_A": [[2.88, 0.01, 6.74], [1.17, 4.33, 6.79], [4.6, 1.44, 6.8], [2.87, 2.88, 8.25], [5.75, 11.51, 8.32], [4.41, 4.42, 9.81], [1.34, 1.33, 9.81], [5.75, 2.88, 11.06], [2.88, 5.75, 11.06], [4.2, 1.55, 12.32], [1.55, 4.2, 12.32], [0.0, 0.0, 13.82], [2.88, 2.88, 13.82], [1.55, 1.55, 15.31], [4.2, 4.2, 15.31], [2.88, 0.0, 16.58], [0.0, 2.88, 16.58], [1.33, 4.43, 17.84], [4.43, 1.33, 17.84], [2.88, 2.88, 19.34], [0.0, 0.0, 19.34], [4.43, 4.43, 20.83], [1.33, 1.33, 20.83], [0.05, 2.92, 22.08], [2.89, 5.77, 22.11], [4.22, 1.58, 23.27], [1.53, 4.26, 23.39], [5.64, 11.47, 24.8], [2.85, 2.82, 24.77], [1.65, 1.35, 26.15], [4.23, 4.15, 26.28], [5.63, 2.59, 27.11], [2.88, 5.77, 6.74], [1.17, 10.08, 6.79], [4.6, 7.19, 6.8], [2.87, 8.63, 8.25], [5.75, 5.75, 8.32], [4.41, 10.18, 9.81], [1.34, 7.08, 9.81], [5.75, 8.63, 11.06], [2.88, 11.51, 11.06], [4.2, 7.3, 12.32], [1.55, 9.96, 12.32], [0.0, 5.75, 13.82], [2.88, 8.63, 13.82], [1.55, 7.3, 15.31], [4.2, 9.96, 15.31], [2.88, 5.75, 16.58], [0.0, 8.63, 16.58], [1.33, 10.18, 17.84], [4.43, 7.08, 17.84], [2.88, 8.63, 19.34], [0.0, 5.75, 19.34], [4.43, 10.18, 20.83], [1.33, 7.08, 20.83], [5.73, 8.61, 22.08], [2.86, 11.49, 22.09], [4.2, 7.32, 23.41], [1.52, 9.94, 23.34], [0.03, 5.83, 24.93], [2.83, 8.65, 24.85], [1.69, 7.28, 26.45], [4.21, 9.88, 26.4], [5.36, 8.01, 27.22], [0.69, 3.69, 49.26], [5.14, 8.79, 49.26], [3.31, 7.66, 49.13], [0.51, 7.19, 49.24], [1.88, 2.27, 49.13], [4.8, 2.71, 48.69], [4.6, 6.41, 48.22], [4.64, 0.76, 48.22], [4.49, 10.26, 48.19], [1.34, 9.41, 48.35], [1.82, 7.86, 48.44], [3.34, 4.86, 47.79], [0.11, 4.82, 47.8], [1.8, 1.76, 47.63], [4.54, 3.82, 47.51], [3.06, 0.83, 47.16], [0.54, 0.8, 47.23], [4.58, 9.51, 46.76], [4.69, 7.85, 46.83], [1.82, 7.21, 46.88], [1.76, 5.05, 46.57], [1.69, 10.64, 46.71], [1.74, 2.91, 46.43], [4.6, 3.18, 46.01], [3.26, 9.72, 45.82], [0.09, 9.83, 45.78], [0.31, 1.87, 45.38], [0.37, 7.72, 45.42], [3.2, 7.64, 45.41], [3.16, 1.89, 45.34], [3.03, 5.55, 44.9], [0.48, 5.56, 44.92], [1.74, 0.58, 44.75], [4.62, 0.84, 44.38], [4.63, 4.51, 44.22], [4.63, 10.29, 44.19], [4.62, 8.06, 43.98], [1.75, 7.56, 43.93], [1.75, 5.91, 43.94], [3.34, 2.88, 43.49], [0.15, 2.87, 43.49], [1.75, 11.36, 43.33], [4.63, 1.92, 43.13], [3.03, 10.41, 42.96], [0.47, 10.41, 42.96], [4.62, 7.38, 42.51], [4.62, 5.72, 42.52], [1.75, 5.23, 42.48], [1.75, 3.0, 42.27], [1.75, 8.76, 42.25], [1.75, 0.92, 42.05], [4.62, 1.22, 41.67], [3.34, 7.71, 41.55], [0.16, 7.71, 41.55], [0.31, 11.36, 41.08], [0.31, 5.61, 41.08], [3.19, 5.61, 41.08], [3.19, 11.36, 41.08], [3.03, 3.5, 40.61], [0.46, 3.5, 40.61], [1.75, 9.99, 40.48], [4.62, 10.3, 40.1], [4.62, 2.46, 39.91], [4.63, 8.22, 39.89], [4.62, 5.99, 39.68], [1.75, 5.49, 39.64], [1.75, 3.83, 39.64], [3.34, 0.81, 39.19], [0.15, 0.8, 39.19], [1.75, 9.29, 39.03], [4.63, 11.36, 38.83], [3.03, 8.34, 38.67], [0.47, 8.34, 38.67], [4.62, 5.31, 38.21], [4.62, 3.65, 38.22], [1.75, 3.16, 38.18], [1.75, 0.93, 37.97], [1.75, 6.69, 37.95], [1.75, 10.35, 37.76], [4.62, 10.66, 37.37], [3.34, 5.64, 37.25], [0.16, 5.64, 37.25], [0.31, 9.29, 36.78], [0.31, 3.54, 36.78], [3.19, 3.53, 36.78], [3.19, 9.29, 36.78], [3.03, 1.43, 36.31], [0.46, 1.43, 36.31], [1.75, 7.92, 36.19], [4.62, 8.23, 35.8], [4.62, 0.39, 35.61], [4.63, 6.15, 35.59], [4.62, 3.92, 35.38], [1.75, 3.42, 35.34], [1.75, 1.76, 35.35], [3.34, 10.24, 34.89], [0.15, 10.24, 34.9], [1.75, 7.22, 34.73], [4.63, 9.29, 34.53], [3.03, 6.27, 34.37], [0.47, 6.27, 34.37], [4.62, 3.24, 33.92], [4.62, 1.58, 33.92], [1.75, 1.07, 33.89], [1.74, 10.37, 33.67], [1.75, 4.63, 33.62], [1.75, 8.3, 33.48], [4.63, 8.56, 33.1], [3.35, 3.59, 32.95], [0.16, 3.58, 32.98], [0.31, 7.24, 32.49], [0.31, 1.48, 32.47], [3.21, 1.44, 32.48], [3.2, 7.25, 32.48], [3.0, 10.85, 32.05], [0.46, 10.88, 32.01], [1.76, 5.91, 31.88], [4.64, 6.22, 31.41], [4.61, 9.95, 31.23], [4.64, 4.09, 31.24], [4.63, 1.91, 31.1], [1.77, 1.33, 31.09], [1.74, 11.18, 31.04], [3.38, 8.31, 30.64], [0.14, 8.31, 30.64], [1.71, 5.25, 30.39], [4.64, 7.36, 30.22], [3.04, 4.34, 29.94], [0.54, 4.18, 30.17], [4.67, 1.27, 29.59], [4.51, 11.15, 29.6], [1.77, 10.45, 29.6], [1.75, 8.41, 29.6], [1.79, 2.63, 29.6], [1.79, 6.43, 29.26], [4.63, 6.88, 28.68], [3.33, 1.7, 28.74], [0.24, 1.73, 28.79], [2.95, 11.33, 28.32], [3.28, 5.54, 28.3]], "relaxed_positions_A": [[2.88, 0.01, 6.74], [1.17, 4.33, 6.79], [4.6, 1.44, 6.8], [2.87, 2.88, 8.25], [5.75, 11.51, 8.32], [4.41, 4.42, 9.81], [1.34, 1.33, 9.81], [5.75, 2.88, 11.06], [2.88, 5.75, 11.06], [4.2, 1.55, 12.32], [1.55, 4.2, 12.32], [0.0, 0.0, 13.82], [2.88, 2.88, 13.82], [1.55, 1.55, 15.31], [4.2, 4.2, 15.31], [2.88, 0.0, 16.58], [0.0, 2.88, 16.58], [1.33, 4.43, 17.84], [4.43, 1.33, 17.84], [2.88, 2.88, 19.34], [0.0, 0.0, 19.34], [4.43, 4.43, 20.83], [1.33, 1.33, 20.83], [0.04, 2.91, 22.07], [2.89, 5.77, 22.1], [4.22, 1.56, 23.26], [1.53, 4.25, 23.36], [5.65, 11.5, 24.82], [2.84, 2.82, 24.76], [1.62, 1.42, 26.17], [4.19, 4.18, 26.26], [5.55, 2.62, 27.17], [2.88, 5.77, 6.74], [1.17, 10.08, 6.79], [4.6, 7.19, 6.8], [2.87, 8.63, 8.25], [5.75, 5.75, 8.32], [4.41, 10.18, 9.81], [1.34, 7.08, 9.81], [5.75, 8.63, 11.06], [2.88, 11.51, 11.06], [4.2, 7.3, 12.32], [1.55, 9.96, 12.32], [0.0, 5.75, 13.82], [2.88, 8.63, 13.82], [1.55, 7.3, 15.31], [4.2, 9.96, 15.31], [2.88, 5.75, 16.58], [0.0, 8.63, 16.58], [1.33, 10.18, 17.84], [4.43, 7.08, 17.84], [2.88, 8.63, 19.34], [0.0, 5.75, 19.34], [4.43, 10.18, 20.83], [1.33, 7.08, 20.83], [5.74, 8.61, 22.08], [2.86, 11.48, 22.09], [4.19, 7.33, 23.38], [1.51, 9.95, 23.35], [0.03, 5.82, 24.9], [2.81, 8.64, 24.86], [1.66, 7.27, 26.43], [4.19, 9.89, 26.4], [5.34, 8.0, 27.25], [0.7, 3.68, 49.3], [5.15, 8.78, 49.3], [3.31, 7.66, 49.17], [0.52, 7.18, 49.28], [1.88, 2.27, 49.17], [4.8, 2.71, 48.74], [4.61, 6.4, 48.27], [4.65, 0.75, 48.26], [4.5, 10.25, 48.23], [1.35, 9.41, 48.39], [1.83, 7.85, 48.48], [3.35, 4.86, 47.83], [0.11, 4.82, 47.84], [1.81, 1.75, 47.67], [4.55, 3.81, 47.55], [3.06, 0.83, 47.2], [0.54, 0.79, 47.27], [4.58, 9.5, 46.8], [4.7, 7.84, 46.87], [1.83, 7.21, 46.92], [1.76, 5.04, 46.61], [1.7, 10.63, 46.76], [1.74, 2.91, 46.47], [4.6, 3.18, 46.06], [3.27, 9.72, 45.87], [0.1, 9.82, 45.83], [0.32, 1.87, 45.42], [0.37, 7.71, 45.46], [3.2, 7.64, 45.45], [3.16, 1.88, 45.38], [3.04, 5.55, 44.94], [0.48, 5.55, 44.96], [1.74, 0.58, 44.79], [4.63, 0.84, 44.42], [4.64, 4.5, 44.27], [4.63, 10.28, 44.23], [4.63, 8.05, 44.02], [1.76, 7.56, 43.98], [1.75, 5.9, 43.98], [3.35, 2.87, 43.53], [0.16, 2.87, 43.54], [1.75, 11.36, 43.37], [4.63, 1.92, 43.17], [3.04, 10.4, 43.01], [0.47, 10.4, 43.01], [4.63, 7.37, 42.55], [4.63, 5.72, 42.56], [1.75, 5.22, 42.52], [1.75, 2.99, 42.31], [1.75, 8.75, 42.29], [1.75, 0.91, 42.1], [4.63, 1.22, 41.72], [3.35, 7.71, 41.59], [0.16, 7.7, 41.59], [0.32, 11.36, 41.12], [0.32, 5.6, 41.12], [3.19, 5.6, 41.12], [3.19, 11.36, 41.12], [3.04, 3.5, 40.65], [0.47, 3.5, 40.65], [1.75, 9.99, 40.53], [4.63, 10.29, 40.15], [4.63, 2.45, 39.95], [4.63, 8.21, 39.93], [4.63, 5.98, 39.72], [1.76, 5.48, 39.68], [1.75, 3.83, 39.69], [3.35, 0.8, 39.23], [0.16, 0.8, 39.24], [1.75, 9.29, 39.07], [4.63, 11.35, 38.87], [3.04, 8.33, 38.71], [0.47, 8.33, 38.71], [4.63, 5.3, 38.26], [4.63, 3.65, 38.26], [1.75, 3.15, 38.22], [1.75, 0.92, 38.01], [1.75, 6.68, 37.99], [1.75, 10.35, 37.8], [4.63, 10.65, 37.42], [3.35, 5.63, 37.29], [0.16, 5.63, 37.29], [0.32, 9.29, 36.82], [0.32, 3.53, 36.82], [3.19, 3.53, 36.82], [3.19, 9.29, 36.82], [3.04, 1.43, 36.35], [0.47, 1.43, 36.35], [1.75, 7.92, 36.23], [4.63, 8.22, 35.85], [4.63, 0.38, 35.65], [4.63, 6.14, 35.63], [4.63, 3.91, 35.42], [1.76, 3.41, 35.38], [1.75, 1.76, 35.39], [3.35, 10.24, 34.94], [0.16, 10.23, 34.94], [1.75, 7.21, 34.77], [4.63, 9.28, 34.57], [3.04, 6.26, 34.41], [0.47, 6.26, 34.41], [4.63, 3.23, 33.96], [4.63, 1.58, 33.97], [1.75, 1.07, 33.93], [1.75, 10.36, 33.73], [1.76, 4.62, 33.68], [1.76, 8.29, 33.51], [4.63, 8.56, 33.13], [3.36, 3.58, 32.98], [0.16, 3.58, 33.01], [0.31, 7.23, 32.54], [0.32, 1.48, 32.52], [3.21, 1.43, 32.53], [3.21, 7.23, 32.53], [3.01, 10.85, 32.08], [0.45, 10.88, 32.05], [1.77, 5.91, 31.9], [4.64, 6.2, 31.44], [4.62, 9.94, 31.29], [4.65, 4.08, 31.29], [4.64, 1.89, 31.12], [1.77, 1.32, 31.11], [1.74, 11.17, 31.09], [3.4, 8.31, 30.67], [0.16, 8.3, 30.68], [1.71, 5.25, 30.41], [4.66, 7.35, 30.26], [3.05, 4.33, 29.98], [0.54, 4.18, 30.18], [4.68, 1.25, 29.61], [4.53, 11.14, 29.62], [1.76, 10.43, 29.64], [1.77, 8.39, 29.66], [1.8, 2.62, 29.64], [1.82, 6.42, 29.26], [4.65, 6.89, 28.71], [3.34, 1.69, 28.76], [0.25, 1.73, 28.8], [2.94, 11.32, 28.39], [3.33, 5.51, 28.37]], "largest_force_eV_per_A": 0.039}, "notes_on_the_results": {"known_limit": "Our DFT code often warns that a k-mesh, which is shifted off Γ, lacks the crystal's symmetry. For 107 bulk crystals with that warning, the HSE06 gaps were within 0.1 eV of VASP's. Its effect on the slabs is untested. ", "warnings": ["Cu₂CdGeSe₄'s bare levels, and so the dipole, are those of its partly filled plane, and may be far from a real surface's. So may the line-up, where the crystals hardly bond.", "Mg₂SiO₄'s bare levels, and so the dipole, are those of its partly filled plane, and may be far from a real surface's. So may the line-up, where the crystals hardly bond.", "Alone, the slab of Mg₂SiO₄ has rearranged, moving an atom of Mg by 1.4 Å. Its bare levels are that slab's, and the work is measured against it."]}, "run_times": ["structure search with the learned potential PET-MAD and D3 (204 atoms): 594 s on 16 vCPUs (AMD EPYC).", "r²SCAN+rVV10 potentials and edges of a bulk crystal in our DFT code, 2 runs (8 to 28 atoms): 7 to 15 s each on 16 vCPUs (AMD EPYC, Intel Xeon).", "HSE06 band edges of a bulk crystal in our DFT code, 2 runs (8 to 28 atoms): 14 to 19 s each on 16 vCPUs (AMD EPYC, Intel Xeon).", "r²SCAN+rVV10 relaxation of a slab in our DFT code, 3 runs (64 to 204 atoms): 101 to 1,254 s each on 16 vCPUs (AMD EPYC).", "r²SCAN+rVV10 single point of a slab in our DFT code, 3 runs (64 to 204 atoms): 62 to 347 s each on 16 vCPUs (AMD EPYC, Intel Xeon)."]}